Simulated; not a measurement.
{"formula": "FrAgZrSe3", "space_group": "Cmcm", "property": "orbital make-up of the electronic states", "method": {"name": "r²SCAN+rVV10, with Löwdin's projections of the states", "program": "our DFT code", "known_error": "In our tests on 61 crystals, our DFT code and VASP agreed within 0.05 eV on a centre and 1 point on a share nine times in ten, but another choice of orbitals often changes a share by 10 to 60% of itself, and typically moves a centre by 0.1 eV, or by 0.3 for an early metal's d and 0.7 for a metal's p."}, "notes": ["Our DFT code projects the states on free atoms' orbitals, made orthogonal by Löwdin's method, and our own script averages over energy, so counts and shares are approximate.", "A shell's centre is the mean energy of the middle 80% of its filled states, over all its element's atoms, and its marks are the means around their 10% and 90% points. Its count includes its share of the bonds, so a formally empty shell has one too.", "Energies are from the valence-band top, and states are counted down to −12 eV, or −17 for Zr 4d and Se 4p. A shell may have gaps between its marks, so its centre is a mean and needn't be a level. Weight in a distant band can pull a mark far out, and the centre too.", "The shares of the highest filled and the lowest empty state are means over any states that are degenerate with them. Those within 0.3 eV can differ, since a flatter band nearby can outweigh that state.", "The rest of the states lies in shells that aren't named, such as most elements' outer s, or in no orbital, as between the atoms. Most metals' empty p shells aren't projected on, so their neighbours' counts and shares take in part of that weight.", "These states are calculated without spin–orbit coupling, which would split Se 4p.", "The remaining notes are on the crystal's structure and ground state.", "Nearly all the compounds of Fr from which the hull is built are copies of like elements' compounds, so a missing competing phase is likelier than usual.", "r²SCAN+rVV10 puts Cu's and Ag's filled d levels too high, so such a compound's gap is typically 0.6 to 1.1 eV too narrow, and can close."], "values": {"filled_shells": {"Ag 4d": {"electrons_per_atom": 9.7, "centre_eV": -4.42, "lower_mark_eV": -5.2, "upper_mark_eV": -2.1}, "Zr 4d": {"electrons_per_atom": 2.6, "centre_eV": null, "lower_mark_eV": null, "upper_mark_eV": -1.5}, "Se 4p": {"electrons_per_atom": 4.8, "centre_eV": -2.86, "lower_mark_eV": -5.0, "upper_mark_eV": -1.0}}, "shares_within_0.3_eV_of_the_valence_band_top_percent": {"Se 4p": 78, "Ag 4d": 15, "Zr 4d": 5, "the rest": 2}, "shares_within_0.3_eV_of_the_conduction_band_bottom_percent": {"Zr 4d": 77, "Se 4p": 13, "Ag 4d": 1, "the rest": 9}, "shares_of_the_highest_filled_state_percent": {"Se 4p": 84, "Ag 4d": 15, "the rest": 1}, "shares_of_the_lowest_empty_state_percent": {"Zr 4d": 78, "Se 4p": 8, "Ag 4d": 1, "the rest": 13}}, "structure": {"cell": {"a": 3.999, "b": 16.184, "c": 10.52}, "sites": [["Fr", "4c", 0, 0.2528, 0.25], ["Ag", "4c", 0, 0.5445, 0.25], ["Zr", "4a", 0, 0, 0], ["Se", "4c", 0, 0.941, 0.25], ["Se", "8f", 0, 0.3856, 0.5321]], "relaxed_in": "r²SCAN+rVV10", "starting_structure": "a guess, made by putting other elements into a structure that a learned potential had relaxed, and scaling its cell"}, "ground_state": {"method": "r²SCAN+rVV10", "program": "our DFT code", "energy_above_hull_meV_per_atom": 12, "magnetic_order": "none"}, "notes_on_the_results": {"notes": ["Part of Zr 4d lies far down, among the s bands, which pull its lower mark down to −9.0 eV, and can pull its centre too, which comes out at −3.35 eV, so neither is given as a value."]}, "run_times": {"this_property": ["Our DFT code, r²SCAN+rVV10 single point with density of states (12 atoms, 192 k-points, 1,176-point k-mesh for the density of states): 86 s on 16 vCPUs (Intel Xeon)."]}}